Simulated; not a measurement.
{"title": "Ordered monolayers of R–Si(OH)₃ (R = undecyl) on β-Si₃N₄(0001) with 6.0 OH and 6.0 NH per nm²", "method": "Plane-wave PAW DFT in VASP 6.6.1, at 0 K with no vibrations. rev-vdW-DF2 relaxed the structures, and r²SCAN+rVV10, optB88-vdW and BEEF-vdW are single points on those. The three vdW-DFs use VASP's recommended PAW datasets at 500 eV, and r²SCAN+rVV10 harder ones at 600 eV. The single points have real-space projectors, a dipole correction and on a metal a finer mesh of k-points than the relaxations. Smearing is Gaussian, of 0.15 eV on a metal and otherwise 0.03, and energies are extrapolated to none. At each density, rigid molecules with extended chains were packed from random starts, the learned potential PET-MAD-S with D3 relaxed and varied the best of those, and DFT relaxed the lowest few. The free molecule is the lowest of up to four conformers, with its chain extended.", "known_errors": "This kind of calculation missed our marks against measured monolayers, each of which was compared at its measured density, or else at the one with the lowest energy per molecule. For 33 layers the change of work function was off by 0.5 to 0.6 eV (69 to 87%, by the functional), mostly too negative, which is about as poor as guessing one value. Only 8 of those were measured from a clean face, and there rev-vdW-DF2 was off by 0.4 eV (56%). The tilts of 22 were off by 23° (109%), mostly too large. The thicknesses of 13 were off by 18%, and the densities of 18 by 19%, both mostly too small. The energies are unchecked. A second, harder search of 55 random layers found a packing over 0.1 eV lower for 3 of them, by up to 0.3 eV (16%). It moved their changes of work function, which depend strongly on the packing, by about 0.14 eV (12%) on average, and by up to 1.6 eV. Finer k-points moved 16 layers' energies by at most 0.02 eV (0.3% on average). The layer is a perfect crystal with at most three molecules in its cell, on a flat face. So small a cell can space the heads unevenly, which overstates a layer's crowding. A real layer has disordered chains, domains and pinholes, and may rebuild the face, as thiolates do on Cu, Ag and Au by binding adatoms. The search started from the stated form of the head, with acidic protons free to move, so another form may be lower. No barrier to forming the layer, or to its falling apart, was calculated. The energies leave out the entropy that a gas loses on binding, and any solvent, so they don't by themselves say which density forms. Its silanols aren't condensed with each other, as a real silane layer's partly are.", "face": {"name": "β-Si₃N₄(0001) with 6.0 OH and 6.0 NH per nm²", "made": "The slab was cut from the bulk crystal, with five atomic planes. Its lowest layers are held at the bulk's places, and their cut bonds are capped with H. Its top was annealed with the learned potential PET-MAD-S 1.6, and r²SCAN+rVV10 then chose among several forms. It keeps the lattice constants of r²SCAN+rVV10, and was relaxed again in each layer's own cell.", "caveat": "The crystal's own narrow channels run straight through the slab, to its held back. Its lowest empty level lies at its back.", "known_error": "The values are for the face as it was prepared, unless a doubt says otherwise."}, "molecule": {"formula": "C₁₁H₂₆O₃Si", "smiles": "O[Si](O)(O)CCCCCCCCCCC", "R": "undecyl"}, "equation": "O–H* + R–Si(OH)₃ → O–Si(OH)₂R* + H₂O", "notation": "* marks what is on the face, and a negative energy is downhill from the clean face and the gas. A tilt is from the face's normal, and the thickness runs from the clean face's highest atom to each molecule's highest, both other than H, and is averaged over the cell's molecules. The change of work function is that of the vacuum level over the face, against that under the slab. It leaves out band bending.", "layers": [{"molecules_per_nm²": 4.0, "area_per_molecule_Å²": 25.0, "molecules_in_the_cell": 2, "k_points": "3×3", "energy_per_area_in_rev-vdW-DF2_eV_per_nm²": -4.5, "tilt_of_each_tail_degrees": [5, 5], "thickness_Å": 15.6, "gauche_bonds_within_the_cell's_tails": 0, "each_molecule's_bonds_to_the_face_Å": ["Si–O 1.64", "Si–O 1.66"], "packings_relaxed_with_the_potential": 80, "DFT's_other_packings_above_it_eV_per_molecule": [0.11, 0.16]}, {"molecules_per_nm²": 2.0, "area_per_molecule_Å²": 50.0, "molecules_in_the_cell": 1, "k_points": "3×3", "energy_per_area_in_rev-vdW-DF2_eV_per_nm²": -2.9, "tilt_of_each_tail_degrees": [69], "thickness_Å": 7.3, "gauche_bonds_within_the_cell's_tails": 0, "each_molecule's_bonds_to_the_face_Å": ["Si–O 1.69"], "packings_relaxed_with_the_potential": 80, "DFT's_other_packings_above_it_eV_per_molecule": [0.03, 0.04]}], "between_the_densities": {"molecules_per_nm²_with_the_lowest_energy_per_molecule": {"rev-vdW-DF2": 2.0, "r²SCAN+rVV10": 2.0, "optB88-vdW": 2.0, "BEEF-vdW": 2.0}, "one_density_is_within_0.05_eV_of_the_lowest_in_every_method": true, "note": "An added molecule's energy is a small difference between two layers, which magnifies their errors several times."}, "structure_of_one_layer": {"molecules_per_nm²": 4.0, "cell_Å": [[6.579, 3.798, 0.0], [-6.579, 3.798, 0.0], [0.0, 0.0, 48.0]], "atoms_Å": ["Si 1.52 2.21 2.20 held", "H 1.97 1.46 1.00 held", "Si 3.91 4.01 2.20 held", "H 4.33 4.77 1.00 held", "Si 1.15 5.18 2.20 held", "H 0.28 5.16 1.00 held", "N 2.19 3.80 2.20 held", "N -0.20 2.39 2.20 held", "H -0.66 2.73 1.36 held", "N -1.97 6.22 2.20 held", "H -2.03 5.66 1.36 held", "N -4.41 2.78 2.20 held", "H -3.89 3.00 1.36 held", "Si -1.52 5.39 3.65 held", "Si -3.91 3.59 3.65 held", "Si -1.15 2.42 3.65 held", "N -2.19 3.80 3.65 held", "N 0.20 5.20 3.65 held", "N 1.97 1.37 3.65 held", "N 4.41 4.82 3.65 held", "Si 1.52 2.20 5.11", "Si 3.91 4.01 5.11", "Si 1.15 5.19 5.11", "N 2.19 3.80 5.13", "N -0.22 2.38 5.12", "N -1.97 6.21 5.10", "N -4.40 2.80 5.11", "Si -1.53 5.38 6.58", "Si -3.91 3.59 6.59", "Si -1.14 2.39 6.60", "N -2.19 3.78 6.70", "N 0.19 5.20 6.56", "N 2.01 1.39 6.58", "N 4.38 4.82 6.58", "Si 1.58 2.21 8.05", "Si 3.89 4.04 8.05", "Si 1.11 5.16 8.01", "N 2.17 3.83 8.17", "N -0.13 2.32 7.98", "H -0.58 2.62 8.85", "N -2.02 6.27 7.96", "H -2.18 5.67 8.77", "N -4.47 2.75 7.98", "H -3.83 2.84 8.78", "O 2.18 1.53 9.45", "O 4.29 4.77 9.47", "H -1.37 0.84 9.82", "O 0.11 5.22 9.36", "Si -4.87 4.44 10.74", "O -3.72 3.22 10.82", "O -6.40 3.88 10.44", "C -4.91 5.29 12.39", "C -4.76 4.33 13.59", "C -5.18 5.01 14.90", "C -4.95 4.16 16.15", "C -5.44 4.86 17.42", "C -5.16 4.09 18.71", "C -5.65 4.82 19.95", "C -5.34 4.10 21.26", "C -5.83 4.85 22.50", "C -5.51 4.16 23.82", "C -6.01 4.93 25.03", "H -4.01 2.33 11.14", "H -6.47 3.12 9.81", "H -4.14 6.09 12.45", "H -5.88 5.81 12.45", "H -5.37 3.42 13.45", "H -3.72 3.98 13.66", "H -4.64 5.97 15.00", "H -6.25 5.28 14.83", "H -3.87 3.93 16.25", "H -5.46 3.19 16.04", "H -6.53 5.05 17.33", "H -4.97 5.86 17.48", "H -5.63 3.09 18.65", "H -4.07 3.91 18.79", "H -5.20 5.84 19.98", "H -6.75 4.98 19.87", "H -5.79 3.09 21.24", "H -4.25 3.94 21.34", "H -5.39 5.87 22.50", "H -6.93 5.00 22.42", "H -5.95 3.14 23.81", "H -4.41 4.01 23.89", "H -5.56 5.93 25.08", "H -5.77 4.41 25.97", "H -7.10 5.06 24.99", "Si 0.07 4.54 10.87", "O 1.67 4.40 11.31", "O -0.68 3.07 10.74", "C -0.82 5.46 12.22", "C -0.64 4.74 13.57", "C -1.23 5.49 14.76", "C -0.97 4.77 16.08", "C -1.49 5.51 17.32", "C -1.18 4.77 18.62", "C -1.66 5.49 19.88", "C -1.33 4.73 21.16", "C -1.78 5.43 22.44", "C -1.45 4.66 23.71", "C -1.87 5.38 24.99", "H 2.27 4.06 10.61", "H -1.67 3.06 10.81", "H -0.47 6.50 12.30", "H -1.89 5.52 11.96", "H -1.09 3.72 13.52", "H 0.44 4.58 13.76", "H -0.80 6.51 14.80", "H -2.32 5.63 14.61", "H 0.12 4.60 16.19", "H -1.43 3.76 16.05", "H -2.58 5.67 17.23", "H -1.04 6.52 17.36", "H -1.64 3.76 18.58", "H -0.09 4.60 18.69", "H -1.21 6.50 19.92", "H -2.76 5.65 19.82", "H -1.79 3.72 21.12", "H -0.24 4.55 21.21", "H -1.32 6.44 22.49", "H -2.88 5.61 22.40", "H -1.93 3.66 23.67", "H -0.36 4.46 23.74", "H -1.36 6.35 25.09", "H -1.64 4.79 25.89", "H -2.96 5.58 24.99"]}, "run_times": ["rev-vdW-DF2 relaxation of a molecule in VASP, with the learned potential PET-MAD-S choosing the steps, 3 runs (41 atoms): 460 to 1,020 s each on 32 vCPUs (AMD EPYC, Intel Xeon).", "single points of a molecule in VASP, in rev-vdW-DF2, optB88-vdW, BEEF-vdW (41 atoms): 551 s on 32 vCPUs (AMD EPYC).", "single points of a molecule in VASP, in r²SCAN+rVV10 (41 atoms): 434 s on 32 vCPUs (Intel Xeon).", "rev-vdW-DF2 relaxation of a molecule in VASP, with the learned potential PET-MAD-S choosing the steps (3 atoms): 206 s on 8 vCPUs (AMD EPYC).", "single points of a molecule in VASP, in rev-vdW-DF2, optB88-vdW, BEEF-vdW (3 atoms): 410 s on 8 vCPUs (AMD EPYC).", "single points of a molecule in VASP, in r²SCAN+rVV10 (3 atoms): 295 s on 8 vCPUs (AMD EPYC).", "search over packings with the learned potential PET-MAD-S and D3 (126 atoms): 688 s on 32 vCPUs (AMD EPYC).", "rev-vdW-DF2 relaxation in VASP, with the learned potential PET-MAD-S choosing the steps, 6 runs (88 to 126 atoms): 424 to 598 s each on 32 vCPUs (AMD EPYC, Intel Xeon).", "rev-vdW-DF2 relaxation in VASP, with the learned potential PET-MAD-S choosing the steps, 3 runs (50 atoms): 718 to 972 s each on 16 vCPUs (AMD EPYC, Intel Xeon).", "single points in VASP, in rev-vdW-DF2, optB88-vdW, BEEF-vdW, 2 runs (88 to 126 atoms): 500 to 699 s each on 32 vCPUs (AMD EPYC, Intel Xeon).", "single points in VASP, in r²SCAN+rVV10, 3 runs (50 to 126 atoms): 387 to 769 s each on 32 vCPUs (AMD EPYC).", "single points in VASP, in rev-vdW-DF2, with spin, 2 runs (88 to 126 atoms): 392 to 606 s each on 32 vCPUs (AMD EPYC, Intel Xeon).", "single points in VASP, in rev-vdW-DF2, optB88-vdW, BEEF-vdW (50 atoms): 761 s on 16 vCPUs (AMD EPYC).", "search over packings with the learned potential PET-MAD-S and D3 (88 atoms): 484 s on 16 vCPUs (AMD EPYC)."]}